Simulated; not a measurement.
{"series": "Crystals of I and Ta", "what_changes": "the composition, and with it the structure", "about": "These values are gathered from the members' own records, and the series may have further members that aren't given here. A pair of members is compared in the methods that have both. The methods disagree on it if two put it in opposite orders, each by more than any stated margin, and it's otherwise too close to tell if one is within that margin. Signs are counted likewise. A percentage is null where the mean size is within the margin. Agreement between methods doesn't show that they're right.", "quantities": [{"quantity": "the static energy of formation from the elements, in eV an atom", "methods_and_checks": ["Plane-wave PAW DFT, with no Hubbard U or spin–orbit coupling. rev-vdW-DF2 made the structures, and the other functionals are single points on those. Each energy had a search for lower electronic states, and is extrapolated to no smearing. optB88-vdW is close kin to rev-vdW-DF2, so their agreement shows little, and RPBE has no dispersion, which leaves layered and molecular crystals strained or unbound. I is counted from the free molecule. This sort of solid hasn't been checked against measurements here."], "members": [{"member": "TaI5 in Pnma (62)", "rev-vdW-DF2": -0.777, "r²SCAN+rVV10": -0.861, "optB88-vdW": -0.855, "RPBE": -0.446}, {"member": "TaI4 in P-1 (2)", "rev-vdW-DF2": -0.752, "r²SCAN+rVV10": -0.844, "optB88-vdW": -0.825, "RPBE": -0.447}, {"member": "Ta3I7 in Cmce (64)", "rev-vdW-DF2": -0.738, "r²SCAN+rVV10": -0.83, "optB88-vdW": -0.797, "RPBE": -0.455}], "agreement": {"margin": 0.01, "all methods": {"on_each_member's_sign": {"agree": 3, "disagree": 0}, "on_each_pair's_order": {"agree": 0, "disagree": 0, "too_close_to_tell": 3}}, "r²SCAN+rVV10 against rev-vdW-DF2": {"on_each_member's_sign": {"agree": 3, "disagree": 0}, "on_each_pair's_order": {"agree": 3, "disagree": 0}, "mean_difference": -0.0893, "mean_absolute_difference_as_percent_of_the_mean_size": 11.8, "mean_absolute_difference_in_changes_between_members_as_percent_of_their_mean_size": 20.5}, "optB88-vdW against rev-vdW-DF2": {"on_each_member's_sign": {"agree": 3, "disagree": 0}, "on_each_pair's_order": {"agree": 3, "disagree": 0}, "mean_difference": -0.07, "mean_absolute_difference_as_percent_of_the_mean_size": 9.3, "mean_absolute_difference_in_changes_between_members_as_percent_of_their_mean_size": 48.7}, "RPBE against rev-vdW-DF2": {"on_each_member's_sign": {"agree": 3, "disagree": 0}, "on_each_pair's_order": {"agree": 0, "disagree": 0, "too_close_to_tell": 3}, "mean_difference": 0.306, "mean_absolute_difference_as_percent_of_the_mean_size": 40.5, "mean_absolute_difference_in_changes_between_members_as_percent_of_their_mean_size": 123.1}}}]}